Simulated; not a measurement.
{"material": "Pm-3m TiRu(110) on Fd-3m Ge(100)", "family": "metals on semiconductors and insulators", "design": {"substrate": "Ge", "film": "TiRu", "fit": 1}, "method": "One abrupt interface between two stoichiometric slabs in vacuum, at 0 K, with the film strained to the substrate. Indices are on the axes of each space group's standard setting. Each crystal was relaxed beforehand in r²SCAN+rVV10 in VASP. The learned potential PET-MAD ranked its faces and endings, and with D3 chose the arrangement, and but for magnetic metals and some other magnets set the film's thinning and inner displacements and each slab's far face, which DFT holds as they are. r²SCAN+rVV10 in our DFT code (PAW, 480 eV, dipole correction) relaxed up to 6 Å on each side of the interface, and the same atoms of each slab alone, for up to three pairs of endings. The values are those of the pair with the highest work of separation less the cost of its two cuts, which is the potential's less what the bare slabs gain in DFT. Band edges are those of the unstrained bulk crystals in HSE06, plus any spin–orbit shift from r²SCAN in VASP, lined up by the atoms' potentials in each slab's middle, and followed to the interface along any field there.", "check_against_measurements": {"summary": "The barriers were compared with published measurements on 249 pairs, whatever face was measured and with a pair's two barriers related by its measured gap, and were 0.45 eV off for electrons and 0.53 for holes (root mean square), with the largest misses on wide gaps. Their differences between two substrates under one metal beat predicting none, though for electrons only narrowly without the gaps of over 5 eV, but those between two metals on one substrate didn't: they were 0.44 eV off against 0.38, though 70% of those measured at 0.2 eV or more had the right sign. The works were compared with those of 62 pairs, mostly from liquid drops on ceramics or glass and then raised by 28% (the median by which the solid metals' calculated surface energies exceed their liquids' measured surface tensions), and were 0.76 J/m² too high on average, most of all on nitrides, SiC and diamond, and their differences were worse than predicting none (1.04 against 0.54 J/m²). The dipole is unchecked. Where two metals' barriers were calculated to differ by 0.65 eV or more, the measured difference was typically a third of that, so a ranking of metals is the calculation's, and may not hold in real contacts. The 25 electron barriers that were calculated at 0.6 eV or less, with 1.5 eV or more for holes, were 0.5 eV too low on average. About a fifth of the library was added after this comparison: most of its magnets, ordered alloys and semimetals, every crystal of over 24 atoms, and those with Pr, Nd or a noble gas. Eleven electron barriers with those metals, seven of them Cr's, were then 0.77 eV off, or 0.43 without Cr on BN, which was 2.2 eV too low. Three more were stopped unfinished.", "properties": {"electron barrier": {"bar": "missed, with an error in a change of substrate of 0.63 eV, against a bar of 0.40 and 1.31 for predicting no change", "least_change_taken_as_resolved": "0.65 eV"}, "hole barrier": {"bar": "missed, with an error in a change of substrate of 0.80 eV, against a bar of 0.40 and 1.71 for predicting no change", "least_change_taken_as_resolved": "0.8 eV"}}, "failed": {"a barrier's change between two metals on one substrate": "an error of 0.44 eV, against a bar of 0.40 and 0.38 for predicting no change", "work of separation": "an error in a change of 1.04 J/m², against a bar of 0.45 and 0.54 for predicting no change"}}, "known_limit": "Against measurements of liquid metals on crystals with a gap, this method's works of separation did worse than predicting no change. They are those of ideal, clean faces, and can be many times the measured ones, above all on diamond, SiC and nitrides. Our DFT code often warns that a k-mesh, which is shifted off Γ, lacks the crystal's symmetry. For 107 bulk crystals with that warning, the HSE06 gaps were within 0.1 eV of VASP's. Its effect on the slabs is untested.", "warnings": ["Nothing tests how far the two crystals would react in time, or whether this interface could be grown. Other faces, endings or oxygen contents can give very different values."], "caution": "Some of these results are doubtful; see the notes after them.", "substrate": {"formula": "Ge", "space_group": "Fd-3m", "lattice_lengths_A": [5.658, 5.658, 5.658], "face": "(100)", "cells_in_the_ending": 1, "outer_planes_before_relaxing": "Ge, Ge at 1.4 Å, Ge at 2.8 Å", "hse06_gap_eV": 0.67, "r2scan_rvv10_gap_without_spin_orbit_coupling_eV": 0.44, "spin_orbit_coupling_included": true, "bare_ionisation_energy_eV": 4.46, "bare_electron_affinity_eV": 3.79}, "film": {"formula": "TiRu", "space_group": "Pm-3m", "lattice_lengths_A": [3.064, 3.064, 3.064], "face": "(110)", "cells_in_the_ending": 1, "outer_planes_before_relaxing": "TiRu, TiRu at 2.2 Å", "on_the_relaxed_bare_face": "each element's outermost atom lies at a depth of 0.0 Å for Ti and 0.1 Å for Ru", "note": "The lattice lengths are the unstrained crystal's, and the bare levels the strained film's.", "bare_work_function_eV": 4.59}, "fit": "6 cells of TiRu(110) on 5 of Ge(100), with [1-10] along [01-3], in 80.0 Å² and 162 atoms; the film is strained by +3.2% and −2.7% in the plane and −0.8% along its normal", "values": {"electron_barrier_eV": 0.61, "hole_barrier_eV": 0.06, "work_of_separation_J_per_m2": 2.88, "shortest_distance_across_A": 2.44, "interface_dipole_eV": 0.19}, "standard_errors": {}, "definitions": {"electron_barrier_eV": "The substrate's conduction edge less the Fermi level.", "hole_barrier_eV": "The Fermi level less the substrate's valence edge.", "work_of_separation_J_per_m2": "The energy to part the interface into two relaxed slabs, with the film still strained.", "shortest_distance_across_A": "The shortest distance between an atom of the substrate and one of the film.", "interface_dipole_eV": "How far joining raises the film's levels against the substrate's, from where a common vacuum level puts them."}, "search": ["the learned potential PET-MAD, with D3's dispersion, relaxed 32 placings, and has a work of separation of 3.01 J/m² for this one", "Ge ends, before relaxing and in one cell of its face, in Ge, Ge at 1.4 Å, Ge at 2.8 Å", "TiRu ends, before relaxing and in one cell of its face, in TiRu, TiRu at 2.2 Å", "the far face of Ge, away from the interface, is capped with hydrogen, which the count of atoms includes"], "other_endings": [], "bonding": "shortest distance across 2.44 Å (Ru–Ge, the film's atom first); contacts within 1.17 times their covalent radii and 0.7 Å of both atoms' shortest: Ru–Ge 10.0 per nm² at 2.44–3.02 Å, Ti–Ge 11.2 per nm² at 2.51–3.27 Å", "structure": {"cell_A": [[4.001, 8.002, 0.0], [-8.002, 4.001, 0.0], [0.0, 0.0, 48.0]], "symbols": "Ge Ge Ge Ge Ge Ge Ge Ge Ge Ge Ge Ge Ge Ge Ge Ge H H Ge Ge Ge Ge Ge Ge Ge Ge Ge Ge Ge Ge Ge Ge Ge Ge H H Ge Ge Ge Ge Ge Ge Ge Ge Ge Ge Ge Ge Ge Ge Ge Ge H H Ge Ge Ge Ge Ge Ge Ge Ge Ge Ge Ge Ge Ge Ge Ge Ge H H Ge Ge Ge Ge Ge Ge Ge Ge Ge Ge Ge Ge Ge Ge Ge Ge H H Ti Ru Ti Ru Ti Ru Ti Ru Ti Ru Ti Ru Ti Ru Ti Ru Ti Ru Ti Ru Ti Ru Ti Ru Ti Ru Ti Ru Ti Ru Ti Ru Ti Ru Ti Ru Ti Ru Ti Ru Ti Ru Ti Ru Ti Ru Ti Ru Ti Ru Ti Ru Ti Ru Ti Ru Ti Ru Ti Ru Ti Ru Ti Ru Ti Ru Ti Ru Ti Ru Ti Ru", "substrate_atoms": 90, "positions_from_the_learned_potential_A": [[-4.0, 6.01, 7.51], [-4.0, 4.01, 8.89], [-2.0, 4.01, 10.3], [-2.0, 6.01, 11.72], [-4.0, 6.0, 13.13], [-4.0, 8.0, 14.55], [-2.0, 8.0, 15.96], [-2.0, 6.0, 17.38], [-4.0, 6.0, 18.79], [-4.0, 4.0, 20.21], [-2.0, 4.0, 21.62], [-2.0, 6.0, 23.03], [-4.03, 5.94, 24.44], [-4.07, 3.9, 25.84], [-2.04, 4.05, 27.16], [-2.59, 5.98, 28.58], [-2.81, 6.02, 6.56], [-5.19, 6.01, 6.57], [-4.0, 10.01, 7.51], [-4.0, 8.01, 8.89], [-2.0, 8.01, 10.3], [-2.0, 10.01, 11.72], [-4.0, 10.0, 13.13], [-4.0, 12.0, 14.55], [-6.0, 4.0, 15.96], [-2.0, 10.0, 17.38], [-4.0, 10.0, 18.79], [-4.0, 8.0, 20.21], [-2.0, 8.0, 21.62], [-2.0, 10.0, 23.03], [-4.01, 10.09, 24.45], [-4.09, 8.02, 25.73], [-2.12, 7.89, 27.11], [-2.44, 9.57, 28.76], [-2.81, 10.02, 6.56], [2.81, 6.01, 6.57], [0.01, 2.01, 7.51], [0.0, 0.01, 8.89], [-6.0, 4.01, 10.3], [-6.0, 6.01, 11.72], [-0.0, 2.0, 13.13], [-0.0, 4.0, 14.55], [-6.0, 8.0, 15.96], [-6.0, 6.0, 17.38], [0.0, 2.0, 18.79], [0.0, 0.0, 20.21], [-6.0, 4.0, 21.62], [-6.0, 6.0, 23.03], [0.01, 2.01, 24.48], [-7.97, 4.05, 25.99], [-5.95, 3.82, 27.45], [-5.35, 5.96, 28.62], [-6.81, 6.02, 6.56], [-1.19, 2.01, 6.57], [0.01, 6.01, 7.51], [0.0, 4.01, 8.89], [-6.0, 8.01, 10.3], [2.0, 6.01, 11.72], [-0.0, 6.0, 13.13], [-0.0, 8.0, 14.55], [2.0, 8.0, 15.96], [2.0, 6.0, 17.38], [0.0, 6.0, 18.79], [-0.0, 4.0, 20.21], [-6.0, 8.0, 21.62], [2.0, 6.0, 23.03], [0.02, 6.02, 24.46], [0.03, 4.03, 25.87], [-5.98, 8.01, 27.31], [2.29, 6.02, 28.78], [1.19, 6.02, 6.56], [-1.19, 6.01, 6.57], [-4.0, 2.01, 7.51], [0.0, 8.01, 8.89], [2.0, 8.01, 10.3], [-2.0, 2.0, 11.72], [-0.0, 10.0, 13.13], [-4.0, 4.0, 14.55], [-2.0, 4.0, 15.96], [-2.0, 2.0, 17.38], [-4.0, 2.0, 18.79], [-0.0, 8.0, 20.21], [2.0, 8.0, 21.62], [-2.0, 2.0, 23.03], [0.0, 9.93, 24.44], [0.05, 7.98, 25.95], [2.04, 8.13, 27.47], [-1.88, 2.32, 28.79], [-2.81, 2.02, 6.56], [-1.19, 10.01, 6.57], [-0.11, 7.48, 41.44], [0.23, 4.81, 41.26], [-1.11, 5.47, 39.34], [1.23, 6.81, 39.27], [-0.11, 7.47, 37.14], [0.23, 4.81, 37.11], [-1.11, 5.46, 35.01], [1.23, 6.81, 35.01], [-0.13, 7.45, 32.88], [0.24, 4.81, 32.87], [-1.03, 5.45, 30.72], [1.22, 6.8, 30.85], [-2.11, 3.48, 41.44], [2.23, 8.81, 41.26], [0.89, 9.47, 39.34], [-0.77, 2.81, 39.27], [-2.11, 3.47, 37.14], [2.23, 8.81, 37.11], [0.9, 9.48, 35.01], [-0.77, 2.8, 35.01], [-2.11, 3.46, 32.8], [2.23, 8.8, 32.84], [0.78, 9.33, 30.75], [-0.7, 2.85, 30.86], [2.56, 6.14, 41.44], [-5.11, 7.48, 41.26], [1.56, 4.14, 39.34], [-4.11, 9.48, 39.27], [2.56, 6.14, 37.14], [-5.11, 7.48, 37.11], [1.57, 4.15, 35.01], [-4.1, 9.48, 35.0], [2.55, 6.14, 32.8], [-5.09, 7.5, 32.83], [1.54, 4.04, 30.55], [-4.09, 9.53, 30.67], [0.56, 2.14, 41.44], [-3.1, 11.48, 41.26], [3.56, 8.14, 39.34], [-6.11, 5.48, 39.27], [0.56, 2.14, 37.14], [-3.11, 11.48, 37.11], [3.56, 8.13, 35.0], [-6.1, 5.48, 35.01], [0.57, 2.15, 32.87], [-3.12, 11.47, 32.85], [3.57, 8.21, 30.63], [-6.12, 5.44, 30.88], [-2.78, 8.81, 41.44], [-2.44, 6.15, 41.26], [-3.78, 6.81, 39.34], [-1.44, 8.14, 39.27], [-2.77, 8.81, 37.14], [-2.44, 6.14, 37.11], [-3.77, 6.82, 35.01], [-1.44, 8.14, 35.0], [-2.76, 8.83, 32.81], [-2.42, 6.14, 32.84], [-3.78, 6.82, 30.73], [-1.47, 8.14, 30.77], [-4.78, 4.81, 41.44], [-0.44, 10.15, 41.26], [-1.78, 10.81, 39.34], [-3.44, 4.14, 39.27], [-4.77, 4.81, 37.14], [-0.44, 10.14, 37.11], [-1.78, 10.81, 35.01], [-3.44, 4.14, 35.0], [-4.74, 4.82, 32.86], [-0.45, 10.13, 32.85], [-5.71, 2.98, 30.74], [-3.38, 4.13, 30.78]], "relaxed_positions_A": [[-4.0, 6.01, 7.51], [-4.0, 4.01, 8.89], [-2.0, 4.01, 10.3], [-2.0, 6.01, 11.72], [-4.0, 6.0, 13.13], [-4.0, 8.0, 14.55], [-2.0, 8.0, 15.96], [-2.0, 6.0, 17.38], [-4.0, 6.0, 18.79], [-4.0, 4.0, 20.21], [-2.0, 4.0, 21.62], [-2.0, 6.0, 23.03], [-4.03, 5.96, 24.44], [-4.07, 3.92, 25.84], [-2.01, 4.09, 27.12], [-2.65, 5.99, 28.54], [-2.81, 6.02, 6.56], [-5.19, 6.01, 6.57], [-4.0, 10.01, 7.51], [-4.0, 8.01, 8.89], [-2.0, 8.01, 10.3], [-2.0, 10.01, 11.72], [-4.0, 10.0, 13.13], [-4.0, 12.0, 14.55], [-6.0, 4.0, 15.96], [-2.0, 10.0, 17.38], [-4.0, 10.0, 18.79], [-4.0, 8.0, 20.21], [-2.0, 8.0, 21.62], [-2.0, 10.0, 23.03], [-4.01, 10.1, 24.46], [-4.1, 8.03, 25.73], [-2.11, 7.91, 27.08], [-2.43, 9.55, 28.78], [-2.81, 10.02, 6.56], [2.81, 6.01, 6.57], [0.01, 2.01, 7.51], [0.0, 0.01, 8.89], [-6.0, 4.01, 10.3], [-6.0, 6.01, 11.72], [0.0, 2.0, 13.13], [0.0, 4.0, 14.55], [-6.0, 8.0, 15.96], [-6.0, 6.0, 17.38], [0.0, 2.0, 18.79], [0.0, 0.0, 20.21], [-6.0, 4.0, 21.62], [-6.0, 6.0, 23.03], [0.01, 2.0, 24.48], [-7.98, 4.06, 26.01], [-5.94, 3.85, 27.49], [-5.33, 5.99, 28.59], [-6.81, 6.02, 6.56], [-1.19, 2.01, 6.57], [0.01, 6.01, 7.51], [0.0, 4.01, 8.89], [-6.0, 8.01, 10.3], [2.0, 6.01, 11.72], [0.0, 6.0, 13.13], [0.0, 8.0, 14.55], [2.0, 8.0, 15.96], [2.0, 6.0, 17.38], [0.0, 6.0, 18.79], [0.0, 4.0, 20.21], [-6.0, 8.0, 21.62], [2.0, 6.0, 23.03], [0.02, 6.03, 24.44], [0.04, 4.04, 25.83], [-5.99, 8.02, 27.3], [2.28, 6.03, 28.78], [1.19, 6.02, 6.56], [-1.19, 6.01, 6.57], [-4.0, 2.01, 7.51], [0.0, 8.01, 8.89], [2.0, 8.01, 10.3], [-2.0, 2.0, 11.72], [0.0, 10.0, 13.13], [-4.0, 4.0, 14.55], [-2.0, 4.0, 15.96], [-2.0, 2.0, 17.38], [-4.0, 2.0, 18.79], [0.0, 8.0, 20.21], [2.0, 8.0, 21.62], [-2.0, 2.0, 23.03], [0.0, 9.95, 24.44], [0.05, 7.98, 25.92], [2.0, 8.13, 27.48], [-1.92, 2.39, 28.79], [-2.81, 2.02, 6.56], [-1.19, 10.01, 6.57], [-0.1, 7.47, 41.46], [0.24, 4.8, 41.29], [-1.1, 5.47, 39.36], [1.24, 6.8, 39.29], [-0.09, 7.47, 37.16], [0.24, 4.8, 37.13], [-1.09, 5.45, 35.01], [1.24, 6.8, 35.02], [-0.12, 7.46, 32.88], [0.25, 4.79, 32.86], [-1.01, 5.47, 30.69], [1.23, 6.8, 30.86], [-2.1, 3.47, 41.46], [2.24, 8.81, 41.29], [0.9, 9.47, 39.36], [-0.76, 2.8, 39.29], [-2.09, 3.47, 37.16], [2.24, 8.8, 37.13], [0.91, 9.47, 35.01], [-0.76, 2.8, 35.03], [-2.09, 3.45, 32.82], [2.24, 8.78, 32.86], [0.81, 9.31, 30.71], [-0.7, 2.85, 30.85], [2.57, 6.14, 41.46], [-5.09, 7.47, 41.29], [1.57, 4.13, 39.36], [-4.09, 9.47, 39.29], [2.57, 6.13, 37.16], [-5.09, 7.47, 37.13], [1.58, 4.14, 35.01], [-4.09, 9.47, 35.01], [2.57, 6.13, 32.84], [-5.09, 7.5, 32.84], [1.54, 4.05, 30.54], [-4.1, 9.5, 30.67], [0.57, 2.13, 41.46], [-3.09, 11.47, 41.29], [3.57, 8.13, 39.36], [-6.09, 5.47, 39.29], [0.57, 2.13, 37.16], [-3.09, 11.47, 37.13], [3.57, 8.13, 35.0], [-6.09, 5.47, 35.02], [0.58, 2.14, 32.88], [-3.11, 11.47, 32.85], [3.59, 8.18, 30.64], [-6.1, 5.41, 30.86], [-2.77, 8.8, 41.46], [-2.43, 6.14, 41.29], [-3.76, 6.8, 39.36], [-1.43, 8.14, 39.29], [-2.76, 8.8, 37.16], [-2.43, 6.13, 37.13], [-3.76, 6.81, 35.0], [-1.43, 8.13, 35.0], [-2.75, 8.82, 32.83], [-2.42, 6.13, 32.85], [-3.77, 6.8, 30.75], [-1.49, 8.13, 30.77], [-4.77, 4.8, 41.46], [-0.43, 10.14, 41.29], [-1.76, 10.8, 39.36], [-3.43, 4.13, 39.29], [-4.76, 4.8, 37.16], [-0.43, 10.14, 37.13], [-1.77, 10.8, 35.01], [-3.42, 4.13, 35.01], [-4.74, 4.8, 32.87], [-0.43, 10.13, 32.85], [-5.68, 2.96, 30.71], [-3.36, 4.09, 30.77]], "largest_force_eV_per_A": 0.018}, "notes_on_the_results": {"warnings": ["Alone, the slab of Ge has rearranged, moving an atom of Ge by 1.2 Å. Its bare levels are that slab's, and the work is measured against it."]}, "run_times": ["structure search with the learned potential PET-MAD and D3 (162 atoms): 205 s on 16 vCPUs (Intel Xeon).", "r²SCAN+rVV10 potentials and edges of a bulk crystal in our DFT code (2 atoms): 3 s on 16 vCPUs (AMD EPYC).", "HSE06 band edges of a bulk crystal in our DFT code (2 atoms): 4 s on 16 vCPUs (AMD EPYC).", "r²SCAN+rVV10 relaxation of a slab in our DFT code, 3 runs (72 to 162 atoms): 128 to 504 s each on 16 vCPUs (AMD EPYC).", "r²SCAN+rVV10 single point of a slab in our DFT code (162 atoms): 283 s on 60 vCPUs (AMD EPYC).", "r²SCAN+rVV10 single point of a slab in our DFT code, 2 runs (72 to 90 atoms): 39 to 106 s each on 16 vCPUs (AMD EPYC)."]}